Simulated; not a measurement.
{"formula": "CuAl5Te8", "space_group": "C2", "property": "infrared spectrum", "method": {"name": "r²SCAN+rVV10, from the harmonic vibrations at Γ and the Born charges, with the response to a field in r²SCAN", "program": "dft", "known_error": "In our tests of r²SCAN on 200 measured infrared and Raman lines of 41 crystals, half of the frequencies were within 1.6% and nine in ten within 7%, soft ones worst, but no intensity was compared with a measurement."}, "notes": ["By symmetry, the optical modes are 18A + 21B, seen in both Raman and infrared spectra.", "Only a few kinds of bond are examined in naming a mode's motion, so it may also stretch others.", "The lines are at their harmonic, transverse frequencies. Stability away from Γ wasn't calculated. Intensities are areas, averaged over directions and for a mole of the formula as it's written. A relative one has the largest as 100. Brackets give the direction of the field that is absorbed. Only the main shares of the kinetic energy are given.", "The values leave out spin–orbit coupling.", "The remaining notes are on the crystal's structure and ground state.", "r²SCAN+rVV10 puts Cu's and Ag's filled d levels too high, so such a compound's gap is typically 0.6 to 1.1 eV too narrow, and can close.", "With spin–orbit coupling a gap in r²SCAN+rVV10 is usually too narrow, so it needn't be nearer the real one than the gap without."], "values": {"infrared_active_lines": 39, "strongest_line_cm-1": 258, "its_intensity_km_per_mol": 844, "total_intensity_km_per_mol": 3786, "highest_polar_longitudinal_frequency_cm-1": 362, "lines": [{"frequency_cm-1": 39, "symmetry": "A (∥ b)", "relative_intensity": 0, "raman_active": true, "kinetic_energy": "Te 81%"}, {"frequency_cm-1": 46, "symmetry": "B (⊥ b)", "relative_intensity": 0, "raman_active": true, "kinetic_energy": "Te 74%, Cu 17%"}, {"frequency_cm-1": 49, "symmetry": "A (∥ b)", "relative_intensity": 0, "raman_active": true, "kinetic_energy": "Te 91%"}, {"frequency_cm-1": 53, "symmetry": "B (⊥ b)", "relative_intensity": 0, "raman_active": true, "kinetic_energy": "Te 72%, Cu 23%"}, {"frequency_cm-1": 57, "symmetry": "B (⊥ b)", "relative_intensity": 0, "raman_active": true, "kinetic_energy": "Te 86%"}, {"frequency_cm-1": 58, "symmetry": "A (∥ b)", "relative_intensity": 0, "raman_active": true, "kinetic_energy": "Te 91%"}, {"frequency_cm-1": 67, "symmetry": "B (⊥ b)", "relative_intensity": 0, "raman_active": true, "kinetic_energy": "Te 85%"}, {"frequency_cm-1": 68, "symmetry": "B (⊥ b)", "relative_intensity": 0, "raman_active": true, "kinetic_energy": "Te 88%"}, {"frequency_cm-1": 77, "symmetry": "A (∥ b)", "relative_intensity": 0, "raman_active": true, "kinetic_energy": "Te 77%"}, {"frequency_cm-1": 81, "symmetry": "B (⊥ b)", "relative_intensity": 0, "raman_active": true, "kinetic_energy": "Te 85%"}, {"frequency_cm-1": 86, "symmetry": "B (⊥ b)", "relative_intensity": 0, "raman_active": true, "kinetic_energy": "Te 85%"}, {"frequency_cm-1": 89, "symmetry": "A (∥ b)", "relative_intensity": 0, "raman_active": true, "kinetic_energy": "Te 79%, Al 16%"}, {"frequency_cm-1": 91, "symmetry": "B (⊥ b)", "relative_intensity": 0, "raman_active": true, "kinetic_energy": "Te 91%"}, {"frequency_cm-1": 101, "symmetry": "A (∥ b)", "relative_intensity": 2, "raman_active": true, "kinetic_energy": "Te 91%"}, {"frequency_cm-1": 104, "symmetry": "B (⊥ b)", "relative_intensity": 0, "raman_active": true, "kinetic_energy": "Te 92%"}, {"frequency_cm-1": 105, "symmetry": "A (∥ b)", "relative_intensity": 0, "raman_active": true, "kinetic_energy": "Te 100%"}, {"frequency_cm-1": 127, "symmetry": "A (∥ b)", "relative_intensity": 0, "raman_active": true, "kinetic_energy": "Te 95%"}, {"frequency_cm-1": 136, "symmetry": "A (∥ b)", "relative_intensity": 0, "raman_active": true, "kinetic_energy": "Te 100%"}, {"frequency_cm-1": 138, "symmetry": "B (⊥ b)", "relative_intensity": 0, "raman_active": true, "kinetic_energy": "Te 92%"}, {"frequency_cm-1": 142, "symmetry": "A (∥ b)", "relative_intensity": 0, "raman_active": true, "kinetic_energy": "Te 95%"}, {"frequency_cm-1": 147, "symmetry": "A (∥ b)", "relative_intensity": 0, "raman_active": true, "kinetic_energy": "Te 100%"}, {"frequency_cm-1": 152, "symmetry": "B (⊥ b)", "relative_intensity": 2, "raman_active": true, "kinetic_energy": "Cu 64%, Te 35%", "motion": "stretches Cu–Te"}, {"frequency_cm-1": 156, "symmetry": "B (⊥ b)", "relative_intensity": 2, "raman_active": true, "kinetic_energy": "Cu 60%, Te 40%", "motion": "stretches Cu–Te"}, {"frequency_cm-1": 167, "symmetry": "A (∥ b)", "relative_intensity": 2, "raman_active": true, "kinetic_energy": "Cu 57%, Te 42%", "motion": "stretches Cu–Te"}, {"frequency_cm-1": 249, "symmetry": "B (⊥ b)", "relative_intensity": 22, "raman_active": true, "kinetic_energy": "Al 84%, Te 16%", "motion": "stretches Al–Te"}, {"frequency_cm-1": 255, "symmetry": "B (⊥ b)", "relative_intensity": 28, "raman_active": true, "kinetic_energy": "Al 84%, Te 16%", "motion": "stretches Al–Te"}, {"frequency_cm-1": 258, "symmetry": "A (∥ b)", "relative_intensity": 100, "raman_active": true, "kinetic_energy": "Al 84%, Te 16%", "motion": "stretches Al–Te"}, {"frequency_cm-1": 266, "symmetry": "B (⊥ b)", "relative_intensity": 61, "raman_active": true, "kinetic_energy": "Al 85%, Te 15%", "motion": "stretches Al–Te"}, {"frequency_cm-1": 285, "symmetry": "A (∥ b)", "relative_intensity": 7, "raman_active": true, "kinetic_energy": "Al 83%, Te 17%", "motion": "stretches Al–Te"}, {"frequency_cm-1": 292, "symmetry": "B (⊥ b)", "relative_intensity": 38, "raman_active": true, "kinetic_energy": "Al 88%", "motion": "stretches Al–Te"}, {"frequency_cm-1": 298, "symmetry": "A (∥ b)", "relative_intensity": 0, "raman_active": true, "kinetic_energy": "Al 85%, Te 15%", "motion": "stretches Al–Te"}, {"frequency_cm-1": 301, "symmetry": "B (⊥ b)", "relative_intensity": 2, "raman_active": true, "kinetic_energy": "Al 92%", "motion": "stretches Al–Te"}, {"frequency_cm-1": 317, "symmetry": "B (⊥ b)", "relative_intensity": 45, "raman_active": true, "kinetic_energy": "Al 90%", "motion": "stretches Al–Te"}, {"frequency_cm-1": 320, "symmetry": "B (⊥ b)", "relative_intensity": 12, "raman_active": true, "kinetic_energy": "Al 89%", "motion": "stretches Al–Te"}, {"frequency_cm-1": 329, "symmetry": "A (∥ b)", "relative_intensity": 3, "raman_active": true, "kinetic_energy": "Al 90%", "motion": "stretches Al–Te"}, {"frequency_cm-1": 341, "symmetry": "B (⊥ b)", "relative_intensity": 33, "raman_active": true, "kinetic_energy": "Al 89%", "motion": "stretches Al–Te"}, {"frequency_cm-1": 342, "symmetry": "A (∥ b)", "relative_intensity": 40, "raman_active": true, "kinetic_energy": "Al 92%", "motion": "stretches Al–Te"}, {"frequency_cm-1": 345, "symmetry": "A (∥ b)", "relative_intensity": 0, "raman_active": true, "kinetic_energy": "Al 92%", "motion": "stretches Al–Te"}, {"frequency_cm-1": 349, "symmetry": "B (⊥ b)", "relative_intensity": 48, "raman_active": true, "kinetic_energy": "Al 91%", "motion": "stretches Al–Te"}]}, "structure": {"cell": {"a": 8.445, "b": 11.824, "c": 8.45, "beta": 89.91}, "sites": [["Cu", "2a", 0, 0, 0], ["Al", "2a", 0, 0.488, 0], ["Al", "2b", 0, 0.0107, 0.5], ["Al", "2b", 0, 0.499, 0.5], ["Al", "4c", 0.237, 0.2493, 0.7545], ["Te", "4c", 0.009, 0.6318, 0.7524], ["Te", "4c", 0.0194, 0.1299, 0.2441], ["Te", "4c", 0.243, 0.8686, 0.9879], ["Te", "4c", 0.2466, 0.8678, 0.5146]], "relaxed_in": "r²SCAN+rVV10", "starting_structure": "a guess, made by putting other elements into another crystal's structure, and relaxing or resizing it with learned potentials"}, "ground_state": {"method": "r²SCAN+rVV10", "program": "dft", "energy_above_hull_meV_per_atom": 0, "magnetic_order": "none"}, "notes_on_the_results": {"notes": ["The Born charges, as means over directions and each element's atoms, are 0.74 for Cu, 2.41 for Al and −1.60 for Te. A line's dipole needn't follow from the mean Born charges, since their principal values run from −2.27 to −0.69 for Te."]}, "run_times": {"this_property": ["r²SCAN+rVV10 finite-difference Γ-point phonons with their ground state (14 atoms, 63 k-points): 8.2 min on 16 vCPUs (Intel Xeon).", "r²SCAN DFPT permittivity and Born charges with their ground state (14 atoms, 63 k-points, further k-points of its own for the field's response): 1.9 min on 16 vCPUs (Intel Xeon).", "Together these used 2.7 vCPU-hours."]}}